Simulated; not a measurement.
{"formula": "Mg2Ir2B", "space_group": "Immm", "property": "orbital make-up of the electronic states", "method": {"name": "r²SCAN, with Löwdin's projections of the states", "program": "our DFT code", "known_error": "In our tests on 61 crystals, our DFT code and VASP agreed within 0.05 eV on a centre and 1 point on a share nine times in ten, but another choice of orbitals often changes a share by 10 to 60% of itself, and typically moves a centre by 0.1 eV, or by 0.3 for an early metal's d and 0.7 for a metal's p."}, "notes": ["Our DFT code projects the states on free atoms' orbitals, made orthogonal by Löwdin's method, and our own script averages over energy, so counts and shares are approximate.", "A shell's centre is the mean energy of the middle 80% of its filled states, over all its element's atoms, and its marks are the means around their 10% and 90% points. Its count includes its share of the bonds, so a formally empty shell has one too.", "Energies are from the Fermi level, and states are counted down to −12 eV, or −17 for B 2p. A shell may have gaps between its marks, so its centre is a mean and needn't be a level. Weight in a distant band can pull a mark far out, and the centre too.", "Densities of states are of both spins, and are converged to about 5%, except beside narrow peaks and in dips. Those at the Fermi level are averaged over about 0.1 eV, so beside a steep edge they take in its tail.", "These states are calculated without spin–orbit coupling, which would split Ir 5d."], "caution": "Some of these results are doubtful; see the notes after them.", "structure": {"cell": {"a": 3.031, "b": 5.624, "c": 8.479}, "sites": [["Mg", "4i", 0, 0, 0.2843], ["Ir", "4g", 0, 0.2511, 0], ["B", "2b", 0, 0.5, 0.5]], "relaxed_in": "r²SCAN", "starting_structure": "a guess, made by putting other elements into another crystal's structure, and relaxing or resizing it with learned potentials"}, "values": {"filled_shells": {"Ir 5d": {"electrons_per_atom": 8.3, "centre_eV": -3.33, "lower_mark_eV": -5.9, "upper_mark_eV": -1.4}, "B 2p": {"electrons_per_atom": 2.7, "centre_eV": -5.09, "lower_mark_eV": -7.1, "upper_mark_eV": -1.8}}, "states_at_the_fermi_level_per_eV_per_atom": 0.22, "mean_states_per_eV_per_atom_in_ranges_from_the_fermi_level": {"−1.5 to 0 eV": 0.36, "−0.3 to 0 eV": 0.22, "0 to 0.3 eV": 0.21, "0 to 1.5 eV": 0.27}, "shares_at_the_fermi_level_percent": {"Ir 5d": 42, "B 2p": 11, "the rest": 48}, "states_at_the_fermi_level_per_eV_per_atom_of_its_element": {"Ir 5d": 0.23, "B 2p": 0.11}}, "ground_state": {"method": "r²SCAN", "program": "our DFT code", "energy_above_hull_meV_per_atom": 0, "magnetic_order": "none"}, "notes_on_the_results": {"notes": ["Within 1.5 eV of the Fermi level the density of states, per eV and atom and averaged over about 0.1 eV, is highest (0.66) at the lower end of that range. Within 1.5 eV of the Fermi level it is lowest (0.20) at +0.25 eV.", "The rest of the states lies in shells that aren't named, such as most elements' outer s, or in no orbital, as between the atoms. At the Fermi level it is so large that the named shells are a poor description. Most metals' empty p shells aren't projected on, so their neighbours' counts and shares take in part of that weight."]}, "run_times": {"this_property": ["Our DFT code, r²SCAN single point with density of states (5 atoms, 13×13×13 k-mesh, 24×24×24 k-mesh for the density of states): 29 s on 16 vCPUs (AMD EPYC)."]}}